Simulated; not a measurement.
{"material": "amorphous Ge₁₃Sb₅Te₇₁.₃Se₁₀.₇", "family": "chalcogenide glasses", "design": {"Ge": 13, "As": 0, "Sb": 5, "Si": 0, "Ga": 0, "chalcogens": {"Te": 87, "Se": 13}}, "nominal_atomic_percent": {"Ge": 13, "Sb": 5, "Te": 71.34, "Se": 10.66}, "method": "One small cell of this glass, which a learned potential quenched from the melt. r²SCAN-D3 in the DFT code relaxed the atoms without spin, in a cell whose volume the potential had set, and HSE06 was run on the result. A gap lies between a cell's highest filled and lowest empty levels at Γ. The gap without tail states leaves about four orbitals per hundred atoms out of each band. The formation energy is from the elements' crystals, with no correction. The quench is many orders of magnitude faster than any real melt's, and the glass has no hydrogen or pores, so a deposited film may be denser or lighter. This composition may crystallise or unmix when it is really melted. In tests r²SCAN-D3 lowered the potential's resting cells by 20 to 75 meV/atom, so the potential's structures are approximate.", "check_against_measurements": "None of these values has been checked against measurements.", "atoms_in_the_cell": {"Ge": 10, "Sb": 4, "Se": 8, "Te": 56}, "shows_crystalline_order": false, "formation_energy_ev_per_atom": 0.04, "r2scan_gap_ev": 0.524, "r2scan_gap_without_tail_states_ev": 1.005, "hse06_gap_ev": 0.837, "hse06_gap_without_tail_states_ev": 1.356, "relaxation": {"converged": true, "steps": 25, "energy_change_ev": -3.182, "largest_force_left_ev_per_angstrom": 0.051}, "structure_from_the_learned_potential": {"cubic_cell_side_angstrom": 14.02, "positions_angstrom": {"Ge": [[6.804, 1.957, 4.876], [5.744, 2.583, 0.111], [8.241, 8.767, 6.277], [7.944, 0.896, 8.278], [1.288, 0.789, 12.179], [8.302, 0.696, 1.49], [3.978, 9.784, 1.697], [13.823, 3.168, 6.802], [2.696, 7.805, 13.043], [5.067, 7.502, 9.786]], "Sb": [[3.109, 3.998, 11.466], [12.327, 13.011, 13.152], [7.398, 12.294, 4.691], [10.801, 4.527, 8.742]], "Se": [[2.378, 1.731, 10.322], [7.641, 2.847, 6.945], [6.244, 10.503, 1.471], [13.322, 3.907, 8.985], [2.913, 10.119, 13.584], [8.84, 1.331, 3.748], [3.425, 3.158, 0.438], [5.971, 0.448, 1.143]], "Te": [[8.325, 6.054, 11.848], [9.386, 8.58, 14.013], [2.896, 11.411, 3.414], [1.848, 1.177, 4.171], [6.402, 2.737, 11.562], [0.419, 4.719, 12.371], [7.742, 6.293, 5.628], [0.922, 7.251, 11.072], [10.022, 12.726, 10.652], [8.77, 12.707, 7.124], [10.94, 5.163, 11.515], [10.098, 9.88, 4.818], [9.938, 1.485, 9.841], [7.227, 5.77, 9.313], [5.026, 6.956, 6.406], [4.433, 11.641, 9.014], [13.713, 12.943, 9.148], [0.541, 9.986, 3.286], [4.048, 4.322, 6.776], [11.622, 9.334, 1.541], [1.016, 3.617, 3.136], [3.85, 7.325, 2.633], [9.449, 2.344, 13.815], [7.441, 8.288, 1.983], [9.436, 12.42, 0.854], [11.485, 12.839, 3.341], [5.898, 0.509, 9.878], [13.185, 8.712, 13.293], [11.477, 7.34, 8.133], [9.116, 8.806, 8.763], [11.289, 9.682, 11.522], [6.434, 10.006, 10.014], [7.954, 12.413, 12.439], [11.734, 2.005, 5.798], [11.576, 2.749, 1.55], [10.045, 5.847, 3.444], [5.024, 6.845, 12.472], [0.354, 5.233, 5.251], [1.914, 1.58, 6.907], [2.5, 9.585, 9.32], [2.064, 8.485, 6.797], [5.451, 3.886, 3.729], [13.997, 10.261, 6.058], [6.026, 10.039, 5.755], [5.205, 13.974, 5.292], [11.744, 7.594, 4.779], [0.844, 12.246, 11.674], [11.814, 5.457, 1.214], [12.64, 13.396, 5.908], [7.071, 4.374, 1.516], [1.656, 6.634, 1.122], [12.873, 1.659, 12.319], [2.464, 0.744, 0.489], [2.712, 5.545, 9.011], [12.668, 10.381, 8.941], [13.628, 13.451, 1.675]]}}, "structure_relaxed_by_dft": {"cubic_cell_side_angstrom": 14.02, "positions_angstrom": {"Ge": [[6.867, 2.032, 4.732], [5.894, 2.14, 13.917], [8.003, 9.019, 6.681], [8.09, 0.974, 8.118], [1.255, 0.539, 12.186], [8.38, 0.326, 1.57], [4.142, 9.775, 1.647], [13.86, 3.558, 6.668], [2.856, 7.768, 12.947], [5.2, 7.075, 9.839]], "Sb": [[3.229, 3.777, 11.391], [11.552, 13.502, 13.679], [7.245, 12.291, 4.753], [10.864, 4.653, 8.977]], "Se": [[2.573, 1.374, 10.401], [8.151, 2.838, 6.623], [6.397, 10.442, 1.518], [13.498, 4.722, 8.701], [3.113, 10.07, 13.504], [8.848, 1.172, 3.759], [3.576, 2.856, 0.285], [6.043, 0.143, 1.25]], "Te": [[8.398, 5.784, 12.131], [9.343, 8.218, 0.152], [3.091, 11.643, 3.133], [2.446, 1.526, 4.335], [6.547, 2.785, 11.326], [0.502, 4.635, 12.092], [7.849, 6.435, 6.255], [1.263, 7.316, 10.947], [9.839, 12.72, 10.796], [8.688, 12.61, 7.154], [11.102, 5.092, 11.758], [10.095, 9.961, 5.339], [9.967, 1.387, 9.853], [7.318, 5.288, 9.513], [5.079, 6.75, 5.912], [4.164, 12.067, 8.78], [13.095, 12.8, 9.635], [0.697, 10.302, 2.82], [4.322, 4.232, 6.766], [11.723, 9.599, 1.181], [0.735, 3.392, 2.967], [3.777, 7.353, 2.572], [9.83, 1.792, 13.941], [7.675, 8.281, 2.295], [9.487, 12.056, 1.186], [11.476, 12.764, 3.836], [5.748, 1.014, 9.338], [13.192, 8.542, 13.147], [10.677, 7.341, 8.026], [8.599, 8.935, 9.276], [11.212, 9.562, 11.366], [6.06, 10.551, 10.226], [7.421, 12.115, 12.038], [11.719, 2.251, 6.041], [12.016, 2.842, 1.904], [9.67, 5.867, 3.593], [5.032, 6.439, 12.508], [0.6, 5.342, 4.888], [1.798, 1.801, 7.054], [2.226, 10.14, 8.888], [2.02, 8.65, 6.577], [5.678, 3.952, 3.423], [13.919, 10.135, 5.427], [5.783, 10.043, 5.715], [5.227, 0.168, 5.587], [11.544, 7.712, 4.567], [0.59, 12.069, 11.883], [11.567, 5.513, 1.504], [12.858, 13.743, 6.055], [7.198, 4.118, 1.167], [1.686, 6.607, 0.92], [13.12, 1.896, 12.171], [2.489, 0.561, 0.504], [3.015, 5.492, 8.911], [12.551, 10.147, 9.046], [13.251, 13.826, 1.983]]}}, "run_times": ["a learned potential's quench at 0.5 K/ps in LAMMPS, 4 melts to a run, 4 runs (399 to 401 atoms): 6,303 to 6,339 s each on 4 vCPUs (AMD EPYC).", "a learned potential's quench of 6 small cells in LAMMPS (80 atoms): 206 s on 4 vCPUs (AMD EPYC).", "r²SCAN-D3 relaxation, 6 runs (78 to 80 atoms): 388 to 536 s each on 16 vCPUs (AMD EPYC, Intel Xeon).", "r²SCAN-D3 single point, 6 runs (78 to 80 atoms): 12 to 18 s each on 16 vCPUs (AMD EPYC, Intel Xeon).", "HSE06 single point, 6 runs (78 to 80 atoms): 37 to 59 s each on 16 vCPUs (AMD EPYC, Intel Xeon)."]}